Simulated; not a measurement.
{"formula": "AgIn3Se5", "space_group": "P1", "property": "Seebeck coefficient against doping and temperature", "of": {"carriers": "holes"}, "method": {"name": "Boltzmann equation at a constant relaxation time, on HSE06's bands with spin–orbit coupling, as our own script fitted them to its levels and r²SCAN's", "program": "The DFT code and BoltzTraP2 26.3.1", "known_error": "In our tests on 16 doped crystals with gaps under 1 eV in r²SCAN, it missed 66 measured coefficients by 20 μV/K in the median, and nine in ten by under 70."}, "notes": ["BoltzTraP2 interpolated the bands from 344 k-points that symmetry leaves distinct, and misses further points near the edges by about 2 meV.", "Each mass is that of one parabolic band with as many holes and the same conductivity or Seebeck coefficient.", "The values without an axis are for grains of all orientations side by side. In so low a symmetry the axes are the conductivity's principal ones, which are found anew at each doping and temperature.", "While one sign of carrier conducts, the coefficient depends on how the relaxation time changes with energy, and not on its length. The second set of values has scattering in proportion to the density of states, which in doped crystals missed measurements by more, nearly always falling short, and sometimes had the wrong sign.", "Doping only moves the Fermi level in the static crystal's bands, which is crude at 10²¹ per cm³. Phonon drag and polarons are left out, and whether the crystal can be so doped or so heated isn't calculated.", "The remaining notes are on the crystal's structure and ground state.", "r²SCAN+rVV10 puts Cu's and Ag's filled d levels too high, so such a compound's gap is typically 0.6 to 1.1 eV too narrow, and can close."], "caution": "Some of these results are doubtful; see the notes after them.", "structure": {"cell": {"a": 5.833, "b": 7.163, "c": 7.208, "alpha": 80.8, "beta": 66.04, "gamma": 66.03}, "sites": [["Ag", "1a", 0, 0, 0], ["In", "1a", 0.3984, 0.7922, 0.3633], ["In", "1a", 0.5587, 0.1981, 0.5701], ["In", "1a", 0.7773, 0.5779, 0.789], ["Se", "1a", 0.1489, 0.3124, 0.9047], ["Se", "1a", 0.324, 0.6545, 0.0926], ["Se", "1a", 0.4916, 0.1216, 0.2652], ["Se", "1a", 0.7741, 0.4806, 0.4541], ["Se", "1a", 0.9285, 0.8963, 0.6819]], "relaxed_in": "r²SCAN+rVV10", "starting_structure": "a guess, made by putting other elements into another crystal's structure, and relaxing or resizing it with learned potentials"}, "values": {"net_doping_per_cm3": [1e+18, 1e+19, 1e+20, 1e+21], "seebeck_coefficient_microvolt_per_K": {"300 K": [443, 257, 128, 52], "600 K": [596, 401, 226, 96], "900 K": [677, 481, 291, 130]}, "seebeck_coefficient_with_scattering_by_density_of_states_microvolt_per_K": {"300 K": [347, 161, 41, 7], "600 K": [475, 280, 113, 22], "900 K": [541, 361, 176, 45]}, "seebeck_coefficient_by_axis_microvolt_per_K": {"best conducting": {"300 K": [432, 244, 114, 53], "600 K": [581, 386, 214, 100], "900 K": [669, 473, 285, 134]}, "second": {"300 K": [453, 269, 141, 51], "600 K": [610, 414, 236, 92], "900 K": [682, 486, 294, 123]}, "third": {"300 K": [483, 295, 152, 50], "600 K": [626, 430, 245, 92], "900 K": [693, 496, 303, 132]}}, "conductivity_over_relaxation_time_1e18_per_ohm_m_s": {"300 K": [0.047, 0.44, 3.4, 25], "600 K": [0.034, 0.33, 3.0, 23], "900 K": [0.027, 0.27, 2.5, 20]}, "conductivity_over_relaxation_time_by_axis_1e18_per_ohm_m_s": {"best conducting": {"300 K": [0.087, 0.81, 5.6, 36], "600 K": [0.055, 0.54, 4.7, 34], "900 K": [0.041, 0.41, 3.9, 30]}, "second": {"300 K": [0.039, 0.38, 3.2, 27], "600 K": [0.031, 0.31, 3.0, 24], "900 K": [0.026, 0.26, 2.5, 20]}, "third": {"300 K": [0.015, 0.15, 1.5, 13], "600 K": [0.014, 0.14, 1.4, 12], "900 K": [0.013, 0.12, 1.2, 10]}}, "undoped_seebeck_coefficient_microvolt_per_K": {"900 K": -533}, "undoped_seebeck_coefficient_with_scattering_by_density_of_states_microvolt_per_K": {"900 K": -717}, "undoped_seebeck_coefficient_by_axis_microvolt_per_K": {"best conducting": {"900 K": -436}, "second": {"900 K": -544}, "third": {"900 K": -643}}, "undoped_conductivity_over_relaxation_time_1e18_per_ohm_m_s": {"900 K": 0.0017}, "undoped_conductivity_over_relaxation_time_by_axis_1e18_per_ohm_m_s": {"best conducting": {"900 K": 0.0018}, "second": {"900 K": 0.0017}, "third": {"900 K": 0.0015}}, "undoped_carriers_of_each_sign_per_cm3": {"900 K": 8700000000000000.0}, "fermi_level_below_the_valence_band_top_eV": {"300 K": [-0.07, 0.0, 0.09, 0.26], "600 K": [-0.21, -0.09, 0.04, 0.24], "900 K": [-0.39, -0.21, -0.03, 0.21]}, "conductivity_mass_in_electron_masses": {"300 K": [0.6, 0.63, 0.82, 1.1], "600 K": [0.84, 0.85, 0.93, 1.2], "900 K": [1.1, 1.1, 1.1, 1.4]}, "seebeck_mass_in_electron_masses": {"300 K": [0.68, 0.72, 1.1, 1.7], "600 K": [1.1, 1.1, 1.3, 1.7], "900 K": [1.4, 1.4, 1.5, 1.7]}, "highest_power_factor_over_relaxation_time_1e10_W_per_m_K2_s": {"300 K": 7.7, "600 K": 22, "900 K": 35}, "doping_at_that_power_factor_per_cm3": {"300 K": 5e+20, "600 K": 6e+20, "900 K": 7e+20}, "seebeck_coefficient_at_that_power_factor_microvolt_per_K": {"300 K": 76, "600 K": 123, "900 K": 152}, "with_a_coefficient_of_at_least_100_microvolt_per_K": {"highest_power_factor_over_relaxation_time_1e10_W_per_m_K2_s": {"300 K": 7.0}, "doping_at_that_power_factor_per_cm3": {"300 K": 2e+20}, "seebeck_coefficient_at_that_power_factor_microvolt_per_K": {"300 K": 100}}, "gap_of_these_bands_eV": 1.28}, "ground_state": {"method": "r²SCAN+rVV10", "program": "dft", "energy_above_hull_meV_per_atom": 1, "magnetic_order": "none"}, "notes_on_the_results": {"notes": ["The bands are r²SCAN's, corrected by a fit to HSE06's own levels at 44 k-points. Near the edges the fit misses a point that is left out of it by about 3 meV, on average.", "The bands have a gap of 1.28 eV, against a gap of 0.86 eV in r²SCAN with spin–orbit coupling.", "Within 0.3 eV of their top, the valence bands have maxima at Γ (one valley) and at Γ (one valley, 0.11 eV lower).", "At 900 K and light doping, the undoped crystal's own electrons and holes shrink the second set's values, which then hang on the gap.", "The undoped values hang on the gap, and the coefficient above all on the assumption that electrons and holes have the same relaxation time. At 900 K they hold only for a perfect crystal, since a real one's defects can outnumber so few carriers. At 300 and 600 K the gap is too wide for the sums to give them.", "The highest power factor is sought among the dopings of 10¹⁷ to 10²¹ per cm³ that give the coefficient the carriers' own sign, and leave the Fermi level within 0.5 eV of the gap. At 300 K its coefficient is under 100 μV/K in size, so the carriers' own conduction of heat would leave a poor thermoelectric."]}, "run_times": {"this_property": ["r²SCAN single point (9 atoms, 48 k-points): 26 s on 4 vCPUs (AMD EPYC).", "r²SCAN single point (9 atoms, 210 k-points): 21 s on 16 vCPUs (AMD EPYC).", "r²SCAN single point with band energies (9 atoms, 120 k-points, bands at 301 k-points): 38 s on 16 vCPUs (AMD EPYC).", "r²SCAN single point with band energies (9 atoms, 120 k-points, bands at 7 k-points): 48 s on 4 vCPUs (AMD EPYC).", "r²SCAN+SOC single point with band energies, 7 runs (9 atoms, 80 k-points): from 35 s (bands at 7 k-points) to 1.7 min (bands at 80 k-points) on 16 vCPUs (Intel Xeon), summing to 8.5 min.", "Gaussian-process model of a hybrid's correction to the bands, 3 runs: 1 s each on 4 vCPUs (AMD EPYC), summing to 3 s.", "HSE06+SOC single point with band energies, 3 runs (9 atoms, 3×3×3 k-mesh, light settings): from 2.7 min to 3.2 min (both of those: bands at 9 k-points) on 32 vCPUs (Intel Xeon), summing to 8.9 min.", "BoltzTraP2, band interpolation and Boltzmann transport (9 atoms, 10 bands, 344 irreducible k-points): 5 s on 4 vCPUs (AMD EPYC).", "BoltzTraP2, band interpolation and search for valleys (9 atoms, 10 bands, 344 irreducible k-points): 4 s on 4 vCPUs (AMD EPYC).", "Together these used 7.4 vCPU-hours."]}}